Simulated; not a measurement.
{"formula": "AlCm3S6", "space_group": "Cmc2_1", "property": "magnetic ground state among collinear orders", "method": {"name": "r²SCAN", "program": "dft", "known_error": "On compounds of Ce, Yb and the actinides in our tests, it told rightly whether a magnet has a net moment or is an antiferromagnet in 29 of 41, and gave moments to 30 of 43 that have no magnetic order."}, "notes": ["The moments are spins alone, and a site's is that within a sphere whose radius is about 0.4 of its atom's shortest bond.", "A label such as Cm1 counts that element's sites, in the structure's order.", "The values with spin–orbit coupling rest on a further run, with no atom moved and the spins started along c. All the others leave it out.", "Nearly all the compounds of Cm from which the hull is built are copies of like elements' compounds, so a missing competing phase is likelier than usual.", "The gap in r²SCAN is typically 20 to 30% too narrow, by our tests."], "caution": "Some of these results are doubtful; see the notes after them.", "values": {"magnetic_order": "antiferromagnetic", "kind_of_order_is_decided_in_this_method": true, "net_moment_μB_per_formula_unit": 0.0, "site_moments_μB": {"Cm1": [6.69, -6.69], "Cm2": [6.67, -6.67]}, "with_spin_orbit": {"sizes_of_spin_moments_μB": {"Cm": 6.51}}, "without_it_on_the_same_k_points": {"sizes_of_spin_moments_μB": {"Cm": 6.68}}, "list_of_orders": [{"order": "the ground state's order (spins opposed in none of the Cm2–Cm2 pairs at 4.01 Å, all at 4.26 Å, all of the Cm1–Cm2 pairs at 4.39 Å, none at 4.41 Å, all at 5.13 Å, none of the Cm2–Cm2 pairs at 5.39 Å and all at 5.85 Å)", "energy_meV_per_magnetic_atom": -8.3}, {"order": "spins opposed in all of the Cm2–Cm2 pairs at 4.01 Å, all at 4.26 Å, half of the Cm1–Cm2 pairs at 4.39 Å, half at 4.41 Å, half at 5.13 Å, none of the Cm2–Cm2 pairs at 5.39 Å and none at 5.85 Å", "energy_meV_per_magnetic_atom": -7.8}, {"order": "spins opposed in all of the Cm2–Cm2 pairs at 4.01 Å, all at 4.26 Å, none of the Cm1–Cm2 pairs at 4.39 Å, all at 4.41 Å, none at 5.13 Å, half of the Cm2–Cm2 pairs at 5.39 Å and none at 5.85 Å", "energy_meV_per_magnetic_atom": -7.6}, {"order": "parallel spins", "energy_meV_per_magnetic_atom": 0}]}, "structure": {"cell": {"a": 10.878, "b": 13.503, "c": 6.552}, "sites": [["Al", "4a", 0, 0.199, 0], ["Cm", "4a", 0, 0.399, 0.3769], ["Cm", "8b", 0.1845, 0.1008, 0.4581], ["S", "4a", 0, 0.0427, 0.1331], ["S", "4a", 0, 0.217, 0.6586], ["S", "8b", 0.1623, 0.2642, 0.1661], ["S", "8b", 0.1619, 0.4735, 0.6678]], "relaxed_in": "r²SCAN", "starting_structure": "a guess, made by putting other elements into another crystal's structure, with its cell estimated from like compounds, by learned potentials and a fit to DFT's volumes"}, "ground_state": {"method": "r²SCAN", "program": "dft", "energy_above_hull_meV_per_atom": 0}, "notes_on_the_results": {"notes": ["By their coarse meshes of k-points, the list's energies can be several meV off.", "Spins are parallel out to 4.01 Å, and opposed in all of the Cm2–Cm2 pairs at 4.26 Å and in all of the Cm1–Cm1 pairs at 4.26 Å. The pairs that S bridges at over 140° are Cm–S–Cm at 5.85 Å (151°), all opposed.", "This is the lowest state found from 19 collinear starts. The list's distances and energies, per Cm, are from rougher runs with fewer k-points, on the structure relaxed from parallel spins. With the full k-points, and relaxed only where that promised a gain, this state lies 8.1 meV per Cm below parallel spins. Relaxing this order promised next to no gain, so its structure is the one to which the parallel start relaxed. The list leaves out further states, from −7.6 up."]}}